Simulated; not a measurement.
{"formula": "MgCu2As2", "space_group": "I4/mmm", "property": "plasma frequency and Fermi velocity", "method": {"name": "r²SCAN", "program": "The DFT code and BoltzTraP2 26.3.1", "known_error": "In our tests on 28 metals, its plasma frequencies missed the measured ones by 13% in the median and were mostly too high, most of all in the magnets Fe and FeSn, at 1.7 and 2.6 times the measured."}, "notes": ["BoltzTraP2 interpolated the bands from 210 irreducible k-points. The sums over the Fermi surface are at 300 K, without spin–orbit coupling. The plasma frequency is Drude's, unscreened. All electrons are taken to have one mean free path λ, which isn't calculated. Correlations that make electrons heavier are left out."], "values": {"plasma_frequency_eV": 5.48, "rms_fermi_velocity_1e5_m_per_s": 7.39, "resistivity_times_mean_free_path_1e-16_ohm_m2": 12.7, "lowest_plasma_frequency_eV": 4.66, "highest_plasma_frequency_eV": 6.83, "resistivity_times_mean_free_path_along_best_axis_1e-16_ohm_m2": 8.47, "resistivity_times_mean_free_path_along_worst_axis_1e-16_ohm_m2": 17.0}, "structure": {"cell": {"a": 3.791, "c": 11.723}, "sites": [["Mg", "2a", 0, 0, 0], ["Cu", "4d", 0, 0.5, 0.25], ["As", "4e", 0, 0, 0.3833]], "relaxed_in": "r²SCAN", "starting_structure": "a guess, made by putting other elements into another crystal's structure, and relaxing or resizing it with learned potentials"}, "ground_state": {"method": "r²SCAN", "program": "dft", "energy_above_hull_meV_per_atom": 198, "magnetic_order": "none"}, "notes_on_the_results": {"notes": ["The plasma frequency is 4.66 eV in the ab plane and 6.83 along c, with a root mean square of 5.48. On their own k-mesh, these sums have 0.35 states per eV and atom at the Fermi level.", "The resistivity times λ is 17.0 × 10⁻¹⁶ Ω m² in the ab plane and 8.47 along c, with a harmonic mean of 12.7."]}, "run_times": {"this_property": ["r²SCAN single point with band energies, 3 runs (5 atoms, 512 k-points): from 21 s (bands at 89 k-points) to 33 s (bands at 320 k-points) on 4 vCPUs (Intel Xeon), summing to 84 s.", "BoltzTraP2, band interpolation and Boltzmann transport, 2 runs (5 atoms, 4 bands): 8 s (89 irreducible k-points) and 9 s (210 irreducible k-points) on 4 vCPUs (AMD EPYC).", "Together these used 6.7 vCPU-minutes."]}}